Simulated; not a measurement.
{"material": "F-43m BP(110) on Fm-3m SnTe(110)", "family": "junctions of semiconductors and insulators", "design": {"substrate": "SnTe", "film": "BP", "fit": 1}, "method": "One abrupt interface between two stoichiometric slabs in vacuum, at 0 K, with the film strained to the substrate. Indices are on the axes of each space group's standard setting. Each crystal was relaxed beforehand in r²SCAN+rVV10 in VASP. The learned potential PET-MAD ranked its faces and endings, and with D3 chose the arrangement, and but for magnetic metals and some other magnets set the film's thinning and inner displacements and each slab's far face, which DFT holds as they are. r²SCAN+rVV10 in our DFT code (PAW, 480 eV, dipole correction) relaxed up to 6 Å on each side of the interface, and the same atoms of each slab alone, for up to three pairs of endings. The values are those of the pair with the highest work of separation less the cost of its two cuts, which is the potential's less what the bare slabs gain in DFT. Band edges are those of the unstrained bulk crystals in HSE06, plus any spin–orbit shift, lined up by the atoms' potentials in each slab's middle, and followed to the interface along any field there. The spin–orbit shifts of SnTe are HSE06's own, on that build. They're how far the whole zone's edges move, against the mean potential, when the coupling is turned on.", "check_against_measurements": {"summary": "The valence offsets were compared with published measurements on 103 pairs, whatever face was measured, and the conduction offsets on 40, many of them derived from measured gaps. They were 0.91 and 0.93 eV off (root mean square). Half of the valence offsets were within 0.38 eV, but 19 missed by over 1 eV, and the worst by 3.9 eV. Sorted afterwards, those with a face that is said to be made neutral by a partly filled plane, or with a warning of a field, did no better than predicting no change, and those with a gap of over 6 eV were about 1.2 eV off. The work and the dipole are unchecked. About a fifth of the library was added after this comparison: most of its magnets, ordered alloys and semimetals, every crystal of over 24 atoms, and those with Pr, Nd or a noble gas.", "properties": {"valence offset": {"bar": "missed, with a mean error in a change of 0.92 eV, against a bar of 0.35 and 1.76 for predicting no change", "least_change_taken_as_resolved": "0.95 eV"}, "conduction offset": {"bar": "missed, with a mean error in a change of 0.70 eV, against a bar of 0.35 and 1.42 for predicting no change", "least_change_taken_as_resolved": "0.95 eV"}}}, "known_limit": "Our DFT code often warns that a k-mesh, which is shifted off Γ, lacks the crystal's symmetry. For 107 bulk crystals with that warning, the HSE06 gaps were within 0.1 eV of VASP's. Its effect on the slabs is untested.", "warnings": ["Nothing tests how far the two crystals would react in time, or whether this interface could be grown. Other faces, endings or oxygen contents can give very different values."], "caution": "Some of these results are doubtful; see the notes after them.", "substrate": {"formula": "SnTe", "space_group": "Fm-3m", "lattice_lengths_A": [6.337, 6.337, 6.337], "face": "(110)", "cells_in_the_ending": 1, "outer_planes_before_relaxing": "SnTe, SnTe at 2.2 Å", "on_the_relaxed_bare_face": "each element's outermost atom lies at a depth of 0.0 Å for Te and 0.2 Å for Sn", "hse06_gap_eV": null, "r2scan_rvv10_gap_without_spin_orbit_coupling_eV": 0.06, "spin_orbit_coupling_included": true, "bare_ionisation_energy_eV": null, "bare_electron_affinity_eV": null}, "film": {"formula": "BP", "space_group": "F-43m", "lattice_lengths_A": [4.527, 4.527, 4.527], "face": "(110)", "cells_in_the_ending": 1, "outer_planes_before_relaxing": "BP, BP at 1.6 Å", "on_the_relaxed_bare_face": "each element's outermost atom lies at a depth of 0.0 Å for P and 0.5 Å for B", "note": "The lattice lengths are the unstrained crystal's, and the bare levels the strained film's.", "hse06_gap_eV": 1.95, "r2scan_rvv10_gap_without_spin_orbit_coupling_eV": 1.38, "spin_orbit_coupling_included": false, "bare_ionisation_energy_eV": 6.0, "bare_electron_affinity_eV": 4.06}, "fit": "2 cells of BP(110) on 1 of SnTe(110), with [001] along [1-10], in 28.4 Å² and 76 atoms; the film is strained by −1.0% and −1.0% in the plane and +0.4% along its normal", "values": {"valence_offset_eV": null, "conduction_offset_eV": null, "work_of_separation_J_per_m2": 1.44, "shortest_distance_across_A": 2.31, "interface_dipole_eV": 1.04, "alignment": null}, "standard_errors": {}, "definitions": {"valence_offset_eV": "The film's valence edge less the substrate's.", "conduction_offset_eV": "The film's conduction edge less the substrate's.", "work_of_separation_J_per_m2": "The energy to part the interface into two relaxed slabs, with the film still strained.", "shortest_distance_across_A": "The shortest distance between an atom of the substrate and one of the film.", "interface_dipole_eV": "How far joining raises the film's levels against the substrate's, from where a common vacuum level puts them."}, "search": ["the learned potential PET-MAD, with D3's dispersion, relaxed 32 placings, and has a work of separation of 1.40 J/m² for this one", "SnTe ends, before relaxing and in one cell of its face, in SnTe, SnTe at 2.2 Å", "BP ends, before relaxing and in one cell of its face, in BP, BP at 1.6 Å"], "other_endings": [], "bonding": "shortest distance across 2.31 Å (B–Te, the film's atom first); contacts within 1.17 times their covalent radii and 0.7 Å of both atoms' shortest: B–Te 3.5 per nm² at 2.31 Å, B–Sn 3.5 per nm² at 2.36 Å, P–Sn 7.0 per nm² at 2.71 Å", "structure": {"cell_A": [[4.481, 0.0, 0.0], [0.0, 6.337, 0.0], [0.0, 0.0, 57.6]], "symbols": "Sn Te Sn Te Sn Te Sn Te Sn Te Sn Te Sn Te Sn Te Sn Te Sn Te B P B P B P B P B P B P B P B P B P B P B P B P B P B P B P B P B P B P B P B P B P B P B P B P B P B P B P B P", "substrate_atoms": 20, "positions_from_the_learned_potential_A": [[2.24, 3.33, 7.35], [2.24, 6.26, 7.26], [0.0, 6.33, 9.29], [4.48, 3.12, 9.36], [2.24, 3.17, 11.74], [2.24, 0.0, 11.74], [0.0, 6.34, 13.98], [0.0, 3.17, 13.98], [2.24, 3.17, 16.22], [2.24, 0.0, 16.22], [0.0, 0.0, 18.46], [0.0, 3.17, 18.46], [2.24, 3.17, 20.7], [2.24, 6.34, 20.7], [0.12, 0.0, 22.99], [4.47, 3.16, 22.86], [2.44, 3.16, 25.15], [2.31, 0.0, 25.21], [0.86, 6.33, 27.75], [0.09, 3.17, 27.18], [1.14, 1.58, 49.86], [0.2, 6.33, 50.34], [3.63, 6.34, 48.6], [2.53, 1.58, 48.58], [1.39, 1.58, 46.96], [0.26, 6.34, 46.98], [3.63, 6.34, 45.36], [2.51, 1.58, 45.36], [1.39, 1.58, 43.76], [0.27, 6.34, 43.76], [3.63, 6.34, 42.15], [2.51, 1.58, 42.15], [1.39, 1.58, 40.54], [0.27, 6.34, 40.54], [3.63, 6.34, 38.93], [2.51, 1.58, 38.93], [1.39, 1.58, 37.33], [0.27, 6.34, 37.33], [3.63, 6.34, 35.72], [2.51, 1.58, 35.72], [1.39, 1.59, 34.12], [0.27, 6.34, 34.12], [3.62, 6.34, 32.53], [2.51, 1.59, 32.51], [1.39, 1.58, 30.91], [0.29, 0.0, 30.96], [3.66, 0.0, 29.43], [2.5, 1.51, 29.29], [1.14, 4.75, 49.86], [0.2, 3.17, 50.34], [3.63, 3.17, 48.6], [2.53, 4.75, 48.58], [1.39, 4.75, 46.96], [0.26, 3.17, 46.98], [3.63, 3.17, 45.36], [2.51, 4.75, 45.36], [1.39, 4.75, 43.76], [0.27, 3.17, 43.76], [3.63, 3.17, 42.15], [2.51, 4.75, 42.15], [1.39, 4.75, 40.54], [0.27, 3.17, 40.54], [3.63, 3.17, 38.93], [2.51, 4.75, 38.93], [1.39, 4.75, 37.33], [0.27, 3.17, 37.33], [3.63, 3.17, 35.72], [2.51, 4.75, 35.72], [1.39, 4.75, 34.12], [0.27, 3.17, 34.11], [3.64, 3.17, 32.49], [2.51, 4.74, 32.52], [1.4, 4.75, 30.91], [0.25, 3.17, 30.83], [3.51, 3.17, 29.23], [2.5, 4.83, 29.29]], "relaxed_positions_A": [[2.24, 3.33, 7.35], [2.24, 6.26, 7.26], [0.0, 6.33, 9.29], [4.48, 3.12, 9.36], [2.24, 3.17, 11.74], [2.24, 0.0, 11.74], [0.0, 6.34, 13.98], [0.0, 3.17, 13.98], [2.24, 3.17, 16.22], [2.24, 0.0, 16.22], [0.0, 0.0, 18.46], [0.0, 3.17, 18.46], [2.24, 3.17, 20.7], [2.24, 6.34, 20.7], [0.17, 0.01, 22.95], [4.47, 3.16, 22.86], [2.44, 3.17, 25.16], [2.29, -0.0, 25.25], [0.86, 6.34, 27.76], [0.1, 3.17, 27.18], [1.17, 1.58, 49.87], [0.23, 6.33, 50.36], [3.66, 6.33, 48.61], [2.55, 1.58, 48.59], [1.42, 1.58, 46.97], [0.29, 6.34, 46.99], [3.66, 6.34, 45.38], [2.53, 1.58, 45.38], [1.42, 1.58, 43.77], [0.29, 6.34, 43.77], [3.66, 6.34, 42.16], [2.53, 1.58, 42.16], [1.42, 1.58, 40.55], [0.29, 6.34, 40.55], [3.66, 6.34, 38.95], [2.53, 1.58, 38.94], [1.42, 1.58, 37.34], [0.29, 6.34, 37.34], [3.66, 6.34, 35.73], [2.53, 1.58, 35.73], [1.42, 1.59, 34.12], [0.29, 6.34, 34.13], [3.64, 6.34, 32.54], [2.53, 1.59, 32.52], [1.42, 1.58, 30.92], [0.32, -0.0, 30.96], [3.67, -0.0, 29.43], [2.52, 1.51, 29.28], [1.17, 4.75, 49.87], [0.23, 3.17, 50.36], [3.66, 3.17, 48.61], [2.55, 4.75, 48.59], [1.42, 4.75, 46.97], [0.29, 3.17, 46.99], [3.66, 3.17, 45.38], [2.53, 4.75, 45.38], [1.42, 4.75, 43.77], [0.29, 3.17, 43.77], [3.66, 3.17, 42.16], [2.53, 4.75, 42.16], [1.42, 4.75, 40.55], [0.29, 3.17, 40.55], [3.66, 3.17, 38.95], [2.53, 4.75, 38.94], [1.42, 4.75, 37.34], [0.29, 3.17, 37.34], [3.66, 3.17, 35.73], [2.53, 4.75, 35.73], [1.42, 4.75, 34.12], [0.29, 3.17, 34.11], [3.67, 3.17, 32.5], [2.53, 4.74, 32.52], [1.42, 4.75, 30.91], [0.27, 3.17, 30.84], [3.54, 3.17, 29.24], [2.52, 4.82, 29.28]], "largest_force_eV_per_A": 0.016}, "notes_on_the_results": {"warnings": ["Over the whole zone, and with spin–orbit coupling, HSE06 leaves SnTe next to no gap, so it has no band edges to line up."], "why_null": "Values of hse06_gap_eV, bare_ionisation_energy_eV, bare_electron_affinity_eV, valence_offset_eV, conduction_offset_eV and alignment that aren't known to be sound are left out."}, "run_times": ["structure search with the learned potential PET-MAD and D3 (76 atoms): 145 s on 16 vCPUs (Intel Xeon).", "r²SCAN+rVV10 potentials and edges of a bulk crystal in our DFT code, 2 runs (2 atoms): 4 to 6 s each on 16 vCPUs (AMD EPYC, Intel Xeon).", "HSE06 band edges of a bulk crystal in our DFT code, 2 runs (2 atoms): 4 to 7 s each on 16 vCPUs (AMD EPYC, Intel Xeon).", "r²SCAN+rVV10 relaxation of a slab in our DFT code, 3 runs (20 to 76 atoms): 65 to 247 s each on 16 vCPUs (Intel Xeon).", "r²SCAN+rVV10 single point of a slab in our DFT code, 3 runs (20 to 76 atoms): 28 to 108 s each on 16 vCPUs (Intel Xeon).", "HSE06 band edges of SnTe, at listed points and over the zone, in our DFT code (2 atoms): 7 s on 16 vCPUs (AMD EPYC).", "HSE06 band edges of SnTe over the zone, without and with spin–orbit coupling, each started from r²SCAN, in our DFT code (2 atoms): 16 s on 16 vCPUs (Intel Xeon).", "HSE06 band edges of BP, at listed points and over the zone, in our DFT code (2 atoms): 7 s on 16 vCPUs (AMD EPYC)."]}